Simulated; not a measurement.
{"material": "Pm-3m NbIr₃(111) on R-3m MgB₉N(0001)", "family": "metals on semiconductors and insulators", "design": {"substrate": "MgB9N", "film": "NbIr3", "fit": 1}, "method": "One abrupt interface between two stoichiometric slabs in vacuum, at 0 K, with the film strained to the substrate. Indices are on the axes of each space group's standard setting. Each crystal was relaxed beforehand in r²SCAN+rVV10 in VASP. The learned potential PET-MAD ranked its faces and endings, and with D3 chose the arrangement, and but for magnetic metals and some other magnets set the film's thinning and inner displacements and each slab's far face, which DFT holds as they are. r²SCAN+rVV10 in our DFT code (PAW, 480 eV, dipole correction) relaxed up to 6 Å on each side of the interface, and the same atoms of each slab alone, for up to three pairs of endings. The values are those of the pair with the highest work of separation less the cost of its two cuts, which is the potential's less what the bare slabs gain in DFT. Band edges are those of the unstrained bulk crystals in HSE06, plus any spin–orbit shift from r²SCAN in VASP, lined up by the atoms' potentials in each slab's middle, and followed to the interface along any field there.", "check_against_measurements": {"summary": "The barriers were compared with published measurements on 249 pairs, whatever face was measured and with a pair's two barriers related by its measured gap, and were 0.45 eV off for electrons and 0.53 for holes (root mean square), with the largest misses on wide gaps. Their differences between two substrates under one metal beat predicting none, though for electrons only narrowly without the gaps of over 5 eV, but those between two metals on one substrate didn't: they were 0.44 eV off against 0.38, though 70% of those measured at 0.2 eV or more had the right sign. The works were compared with those of 62 pairs, mostly from liquid drops on ceramics or glass and then raised by 28% (the median by which the solid metals' calculated surface energies exceed their liquids' measured surface tensions), and were 0.76 J/m² too high on average, most of all on nitrides, SiC and diamond, and their differences were worse than predicting none (1.04 against 0.54 J/m²). The dipole is unchecked. Where two metals' barriers were calculated to differ by 0.65 eV or more, the measured difference was typically a third of that, so a ranking of metals is the calculation's, and may not hold in real contacts. The 25 electron barriers that were calculated at 0.6 eV or less, with 1.5 eV or more for holes, were 0.5 eV too low on average. About a fifth of the library was added after this comparison: most of its magnets, ordered alloys and semimetals, every crystal of over 24 atoms, and those with Pr, Nd or a noble gas. Eleven electron barriers with those metals, seven of them Cr's, were then 0.77 eV off, or 0.43 without Cr on BN, which was 2.2 eV too low. Three more were stopped unfinished.", "properties": {"electron barrier": {"bar": "missed, with an error in a change of substrate of 0.63 eV, against a bar of 0.40 and 1.31 for predicting no change", "least_change_taken_as_resolved": "0.65 eV"}, "hole barrier": {"bar": "missed, with an error in a change of substrate of 0.80 eV, against a bar of 0.40 and 1.71 for predicting no change", "least_change_taken_as_resolved": "0.8 eV"}}, "failed": {"a barrier's change between two metals on one substrate": "an error of 0.44 eV, against a bar of 0.40 and 0.38 for predicting no change", "work of separation": "an error in a change of 1.04 J/m², against a bar of 0.45 and 0.54 for predicting no change"}}, "known_limit": "Against measurements of liquid metals on crystals with a gap, this method's works of separation did worse than predicting no change. They are those of ideal, clean faces, and can be many times the measured ones, above all on diamond, SiC and nitrides. Our DFT code often warns that a k-mesh, which is shifted off Γ, lacks the crystal's symmetry. For 107 bulk crystals with that warning, the HSE06 gaps were within 0.1 eV of VASP's. Its effect on the slabs is untested.", "warnings": ["Nothing tests how far the two crystals would react in time, or whether this interface could be grown. Other faces, endings or oxygen contents can give very different values."], "caution": "Some of these results are doubtful; see the notes after them.", "substrate": {"formula": "MgB9N", "space_group": "R-3m", "lattice_lengths_A": [5.476, 5.476, 19.963], "face": "(0001)", "cells_in_the_ending": 1, "outer_planes_before_relaxing": "MgB₃, B₃ at 1.4 Å, N at 2.1 Å, B₃ at 2.4 Å", "on_the_relaxed_bare_face": "each element's outermost atom lies at a depth of 0.0 Å for B, 0.0 Å for Mg and 2.1 Å for N", "hse06_gap_eV": 2.35, "r2scan_rvv10_gap_without_spin_orbit_coupling_eV": 1.86, "spin_orbit_coupling_included": false, "bare_ionisation_energy_eV": 5.43, "bare_electron_affinity_eV": 3.08}, "film": {"formula": "NbIr3", "space_group": "Pm-3m", "lattice_lengths_A": [3.888, 3.888, 3.888], "face": "(111)", "cells_in_the_ending": 1, "outer_planes_before_relaxing": "NbIr₃, NbIr₃ at 2.2 Å", "on_the_relaxed_bare_face": "each element's outermost atom lies at a depth of 0.0 Å for Ir and 0.0 Å for Nb", "note": "The lattice lengths are the unstrained crystal's, and the bare levels the strained film's.", "bare_work_function_eV": 5.37}, "fit": "1 cell of NbIr₃(111) on 1 of MgB₉N(0001), with [01-1] along [1-210], in 26.0 Å² and 90 atoms; the film is strained by −0.4% and −0.4% in the plane and +0.3% along its normal", "values": {"electron_barrier_eV": 1.32, "hole_barrier_eV": 1.03, "work_of_separation_J_per_m2": 5.92, "shortest_distance_across_A": 2.23, "interface_dipole_eV": 0.97}, "standard_errors": {}, "definitions": {"electron_barrier_eV": "The substrate's conduction edge less the Fermi level.", "hole_barrier_eV": "The Fermi level less the substrate's valence edge.", "work_of_separation_J_per_m2": "The energy to part the interface into two relaxed slabs, with the film still strained.", "shortest_distance_across_A": "The shortest distance between an atom of the substrate and one of the film.", "interface_dipole_eV": "How far joining raises the film's levels against the substrate's, from where a common vacuum level puts them."}, "search": ["the learned potential PET-MAD, with D3's dispersion, relaxed 32 placings, and has a work of separation of 5.70 J/m² for this one", "MgB₉N ends, before relaxing and in one cell of its face, in MgB₃, B₃ at 1.4 Å, N at 2.1 Å, B₃ at 2.4 Å", "NbIr₃ ends, before relaxing and in one cell of its face, in NbIr₃, NbIr₃ at 2.2 Å"], "other_endings": [], "bonding": "shortest distance across 2.23 Å (Ir–B, the film's atom first); contacts within 1.17 times their covalent radii and 0.7 Å of both atoms' shortest: Ir–B 23.1 per nm² at 2.23 Å, Ir–Mg 11.6 per nm² at 2.59 Å, Nb–B 11.6 per nm² at 2.71 Å", "structure": {"cell_A": [[5.476, 0.0, 0.0], [-2.738, 4.742, 0.0], [0.0, 0.0, 44.8]], "symbols": "Mg B B B B B B N B B B B B B N B B B B B B Mg Mg B B B B B B N B B B B B B N B B B B B B Mg Mg B B B B B B N B B B B B B N B B B B B B Mg Nb Ir Ir Ir Nb Ir Ir Ir Nb Ir Ir Ir Nb Ir Ir Ir Nb Ir Ir Ir Nb Ir Ir Ir", "substrate_atoms": 66, "positions_from_the_learned_potential_A": [[5.45, 0.01, 6.59], [3.55, 2.05, 6.69], [1.94, 2.05, 6.7], [2.74, 0.66, 6.7], [-0.87, 2.66, 7.84], [0.87, 2.66, 7.84], [0.0, 4.17, 7.84], [-2.74, 4.74, 8.66], [1.45, 4.0, 8.93], [-1.45, 4.0, 8.93], [0.0, 1.49, 8.93], [4.02, 2.32, 9.54], [1.46, 2.32, 9.54], [2.74, 0.1, 9.54], [2.74, 1.58, 9.89], [0.88, 3.67, 10.59], [-0.88, 3.67, 10.59], [0.0, 2.14, 10.59], [1.87, 4.24, 11.84], [-1.87, 4.24, 11.84], [-0.0, 1.01, 11.84], [2.74, 1.58, 11.98], [-0.0, 3.16, 13.14], [0.87, 0.5, 13.28], [4.6, 0.5, 13.28], [2.74, 3.74, 13.28], [1.85, 1.07, 14.54], [3.62, 1.07, 14.54], [2.74, 2.6, 14.54], [-0.0, 3.16, 15.23], [-1.28, 2.42, 15.57], [1.28, 2.42, 15.57], [-0.0, 4.64, 15.57], [1.28, 0.74, 16.21], [4.19, 0.74, 16.21], [2.74, 3.26, 16.21], [0.0, 0.0, 16.55], [3.62, 2.09, 17.24], [1.85, 2.09, 17.24], [2.74, 0.56, 17.24], [-0.87, 2.66, 18.5], [0.87, 2.66, 18.5], [-0.0, 4.17, 18.5], [0.0, 0.0, 18.64], [2.74, 1.58, 19.8], [0.87, 3.66, 19.94], [-0.87, 3.66, 19.94], [-0.0, 2.16, 19.94], [1.86, 4.24, 21.18], [-1.86, 4.24, 21.18], [-0.0, 1.01, 21.18], [2.74, 1.58, 21.89], [1.46, 0.84, 22.23], [4.02, 0.84, 22.23], [2.74, 3.06, 22.23], [1.29, 3.91, 22.84], [-1.29, 3.9, 22.84], [-0.0, 1.67, 22.84], [-0.0, 3.16, 23.04], [0.89, 0.52, 23.93], [4.58, 0.52, 23.93], [2.74, 3.71, 23.93], [1.84, 1.06, 25.29], [3.63, 1.06, 25.29], [2.74, 2.61, 25.29], [0.01, 3.14, 25.01], [0.0, 3.16, 38.21], [2.74, 3.12, 38.18], [1.4, 0.8, 38.18], [4.08, 0.8, 38.18], [2.74, 1.57, 36.06], [-0.0, 1.58, 36.01], [1.37, 3.94, 36.01], [-1.37, 3.95, 36.01], [2.74, 4.74, 33.75], [-0.0, 4.74, 33.75], [4.11, 2.37, 33.75], [1.37, 2.37, 33.75], [-0.0, 3.16, 31.5], [2.74, 3.16, 31.52], [1.36, 0.79, 31.52], [4.11, 0.78, 31.52], [2.74, 1.58, 29.3], [-0.0, 1.56, 29.24], [1.38, 3.96, 29.24], [-1.38, 3.96, 29.24], [2.74, 4.74, 26.86], [2.74, 0.01, 27.04], [4.09, 2.36, 27.04], [1.39, 2.35, 27.05]], "relaxed_positions_A": [[5.45, 0.01, 6.59], [3.55, 2.05, 6.69], [1.94, 2.05, 6.7], [2.74, 0.66, 6.7], [-0.87, 2.66, 7.84], [0.87, 2.66, 7.84], [0.0, 4.17, 7.84], [-2.74, 4.74, 8.66], [1.45, 4.0, 8.93], [-1.45, 4.0, 8.93], [0.0, 1.49, 8.93], [4.02, 2.32, 9.54], [1.46, 2.32, 9.54], [2.74, 0.1, 9.54], [2.74, 1.58, 9.89], [0.88, 3.67, 10.59], [-0.88, 3.67, 10.59], [0.0, 2.14, 10.59], [1.87, 4.24, 11.84], [-1.87, 4.24, 11.84], [0.0, 1.01, 11.84], [2.74, 1.58, 11.98], [0.0, 3.16, 13.14], [0.87, 0.5, 13.28], [4.6, 0.5, 13.28], [2.74, 3.74, 13.28], [1.85, 1.07, 14.54], [3.62, 1.07, 14.54], [2.74, 2.6, 14.54], [0.0, 3.16, 15.23], [-1.28, 2.42, 15.57], [1.28, 2.42, 15.57], [0.0, 4.64, 15.57], [1.28, 0.74, 16.21], [4.19, 0.74, 16.21], [2.74, 3.26, 16.21], [0.0, 0.0, 16.55], [3.62, 2.09, 17.24], [1.85, 2.09, 17.24], [2.74, 0.56, 17.24], [-0.87, 2.66, 18.5], [0.87, 2.66, 18.5], [0.0, 4.17, 18.5], [0.0, 0.0, 18.64], [2.74, 1.58, 19.8], [0.87, 3.66, 19.94], [-0.87, 3.66, 19.94], [0.0, 2.16, 19.94], [1.86, 4.23, 21.19], [-1.86, 4.23, 21.19], [0.0, 1.01, 21.19], [2.74, 1.58, 21.89], [1.46, 0.84, 22.23], [4.02, 0.84, 22.23], [2.74, 3.06, 22.23], [1.29, 3.91, 22.84], [-1.29, 3.91, 22.84], [0.0, 1.67, 22.84], [0.0, 3.16, 23.06], [0.9, 0.52, 23.93], [4.58, 0.52, 23.93], [2.74, 3.71, 23.93], [1.85, 1.07, 25.28], [3.63, 1.07, 25.28], [2.74, 2.61, 25.28], [-0.0, 3.16, 25.0], [0.01, 3.16, 38.22], [2.75, 3.12, 38.2], [1.4, 0.8, 38.19], [4.08, 0.8, 38.19], [2.74, 1.58, 36.07], [0.0, 1.58, 36.02], [1.37, 3.95, 36.02], [-1.36, 3.95, 36.02], [2.74, 4.74, 33.76], [0.0, 4.74, 33.76], [4.11, 2.37, 33.76], [1.37, 2.37, 33.76], [0.0, 3.16, 31.54], [2.74, 3.16, 31.52], [1.37, 0.79, 31.52], [4.11, 0.79, 31.52], [2.74, 1.58, 29.28], [0.0, 1.57, 29.25], [1.38, 3.96, 29.25], [-1.38, 3.96, 29.25], [2.73, 4.74, 26.96], [2.74, 0.03, 27.04], [4.08, 2.36, 27.04], [1.4, 2.36, 27.04]], "largest_force_eV_per_A": 0.053}, "notes_on_the_results": {"warnings": ["The slab of MgB₉N carries a field, by which its levels are put 0.19 eV lower at the interface than in its middle. The values are less sure for that.", "Alone, the slab of MgB₉N has states deep in its gap, as a face that isn't fully reconstructed does. Its bare levels, the dipole and the work may therefore be far from a real surface's, and so may the line-up where the crystals hardly bond."]}, "run_times": ["structure search with the learned potential PET-MAD and D3 (90 atoms): 190 s on 16 vCPUs (Intel Xeon).", "r²SCAN+rVV10 potentials and edges of a bulk crystal in our DFT code (22 atoms): 4 s on 16 vCPUs (AMD EPYC).", "HSE06 band edges of a bulk crystal in our DFT code (22 atoms): 10 s on 16 vCPUs (Intel Xeon).", "r²SCAN+rVV10 relaxation of a slab in our DFT code, 3 runs (24 to 90 atoms): 35 to 283 s each on 16 vCPUs (AMD EPYC).", "r²SCAN+rVV10 single point of a slab in our DFT code, 3 runs (24 to 90 atoms): 64 to 184 s each on 16 vCPUs (AMD EPYC)."]}